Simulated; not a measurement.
{"material": "Pnma NdRhO₃(001) on P4/nmm LaSF(001)", "family": "junctions of semiconductors and insulators", "design": {"substrate": "LaSF", "film": "NdRhO3", "fit": 1}, "method": "One abrupt interface between two stoichiometric slabs in vacuum, at 0 K, with the film strained to the substrate. Indices are on the axes of each space group's standard setting. Each crystal was relaxed beforehand in r²SCAN+rVV10 in VASP. The learned potential PET-MAD ranked its faces and endings, and with D3 chose the arrangement, and but for magnetic metals and some other magnets set the film's thinning and inner displacements and each slab's far face, which DFT holds as they are. r²SCAN+rVV10 in our DFT code (PAW, 480 eV, dipole correction) relaxed up to 6 Å on each side of the interface, and the same atoms of each slab alone, for up to three pairs of endings. The values are those of the pair with the highest work of separation less the cost of its two cuts, which is the potential's less what the bare slabs gain in DFT. Band edges are those of the unstrained bulk crystals in HSE06, plus any spin–orbit shift from r²SCAN in VASP, lined up by the atoms' potentials in each slab's middle, and followed to the interface along any field there.", "check_against_measurements": {"summary": "The valence offsets were compared with published measurements on 103 pairs, whatever face was measured, and the conduction offsets on 40, many of them derived from measured gaps. They were 0.91 and 0.93 eV off (root mean square). Half of the valence offsets were within 0.38 eV, but 19 missed by over 1 eV, and the worst by 3.9 eV. Sorted afterwards, those with a face that is said to be made neutral by a partly filled plane, or with a warning of a field, did no better than predicting no change, and those with a gap of over 6 eV were about 1.2 eV off. The work and the dipole are unchecked. About a fifth of the library was added after this comparison: most of its magnets, ordered alloys and semimetals, every crystal of over 24 atoms, and those with Pr, Nd or a noble gas.", "properties": {"valence offset": {"bar": "missed, with a mean error in a change of 0.92 eV, against a bar of 0.35 and 1.76 for predicting no change", "least_change_taken_as_resolved": "0.95 eV"}, "conduction offset": {"bar": "missed, with a mean error in a change of 0.70 eV, against a bar of 0.35 and 1.42 for predicting no change", "least_change_taken_as_resolved": "0.95 eV"}}}, "warnings": ["The 4f electrons of Nd are held in the core, as for a trivalent atom, by pslibrary's PAW files with an added f projector that was set by agreement with VASP.", "In real NdRhO₃, 4f levels can lie inside this gap, which may then be narrower, and neither code has them.", "Nothing tests how far the two crystals would react in time, or whether this interface could be grown. Other faces, endings or oxygen contents can give very different values."], "substrate": {"formula": "LaSF", "space_group": "P4/nmm", "lattice_lengths_A": [4.039, 4.039, 6.932], "face": "(001)", "cells_in_the_ending": 1, "outer_planes_before_relaxing": "S, La at 0.8 Å, F₂ at 2.4 Å", "on_the_relaxed_bare_face": "each element's outermost atom lies at a depth of 0.0 Å for S, 0.9 Å for La and 2.5 Å for F", "hse06_gap_eV": 2.35, "r2scan_rvv10_gap_without_spin_orbit_coupling_eV": 1.82, "spin_orbit_coupling_included": true, "bare_ionisation_energy_eV": 7.01, "bare_electron_affinity_eV": 4.66}, "film": {"formula": "NdRhO3", "space_group": "Pnma", "lattice_lengths_A": [5.823, 7.769, 5.342], "face": "(001)", "cells_in_the_ending": 1, "outer_planes_before_relaxing": "O₂, O at 0.4 Å, Nd₂Rh₂ at 1.0 Å, O at 1.6 Å", "on_the_relaxed_bare_face": "each element's outermost atom lies at a depth of 0.0 Å for O, 0.6 Å for Nd and 0.9 Å for Rh", "note": "The lattice lengths are the unstrained crystal's, and the bare levels the strained film's.", "hse06_gap_eV": 2.26, "r2scan_rvv10_gap_without_spin_orbit_coupling_eV": 0.92, "spin_orbit_coupling_included": true, "bare_ionisation_energy_eV": 5.55, "bare_electron_affinity_eV": 3.28}, "fit": "2 cells of NdRhO₃(001) on 6 of LaSF(001), with [010] along [100], in 97.9 Å² and 288 atoms; the film is strained by +4.0% and +4.0% in the plane and −5.5% along its normal", "values": {"valence_offset_eV": 0.48, "conduction_offset_eV": 0.39, "work_of_separation_J_per_m2": 1.21, "shortest_distance_across_A": 2.22, "interface_dipole_eV": -0.99, "alignment": "staggered (type II), with the lower conduction edge in LaSF and the higher valence edge in NdRhO₃"}, "standard_errors": {}, "definitions": {"valence_offset_eV": "The film's valence edge less the substrate's.", "conduction_offset_eV": "The film's conduction edge less the substrate's.", "work_of_separation_J_per_m2": "The energy to part the interface into two relaxed slabs, with the film still strained.", "shortest_distance_across_A": "The shortest distance between an atom of the substrate and one of the film.", "interface_dipole_eV": "How far joining raises the film's levels against the substrate's, from where a common vacuum level puts them."}, "search": ["the learned potential PET-MAD, with D3's dispersion, relaxed 32 placings, and has a work of separation of 1.16 J/m² for this one", "LaSF ends, before relaxing and in one cell of its face, in S, La at 0.8 Å, F₂ at 2.4 Å", "NdRhO₃ ends, before relaxing and in one cell of its face, in O₂, O at 0.4 Å, Nd₂Rh₂ at 1.0 Å, O at 1.6 Å", "the potential has no spin, and was given La in place of Nd"], "other_endings": [], "bonding": "shortest distance across 2.22 Å (O–La, the film's atom first); contacts within 1.17 times their covalent radii and 0.7 Å of both atoms' shortest: O–La 5.1 per nm² at 2.22–2.62 Å, Rh–S 4.1 per nm² at 2.42–2.59 Å, Nd–S 3.1 per nm² at 2.87–2.93 Å", "structure": {"cell_A": [[8.077, 0.0, 0.0], [0.0, 12.116, 0.0], [0.0, 0.0, 56.0]], "symbols": "S La F F La S S La F F La S S La F F La S S La F F La S S La F F La S S La F F La S S La F F La S S La F F La S S La F F La S S La F F La S S La F F La S S La F F La S S La F F La S S La F F La S S La F F La S S La F F La S S La F F La S S La F F La S O O O Nd Rh Rh Nd O O O O O O Nd Rh Rh Nd O O O O O O Nd Rh Rh Nd O O O O O O Nd Rh Rh Nd O O O O O O Nd Rh Rh Nd O O O O O O Nd Rh Rh Nd O O O O O O Nd Rh Rh Nd O O O O O O Nd Rh Rh Nd O O O O O O Nd Rh Rh Nd O O O O O O Nd Rh Rh Nd O O O O O O Nd Rh Rh Nd O O O O O O Nd Rh Rh Nd O O O O O O Nd Rh Rh Nd O O O O O O Nd Rh Rh Nd O O O O O O Nd Rh Rh Nd O O O O O O Nd Rh Rh Nd O O O O O O Nd Rh Rh Nd O O O O O O Nd Rh Rh Nd O O O", "substrate_atoms": 108, "positions_from_the_learned_potential_A": [[2.02, 0.0, 6.69], [0.0, 2.01, 7.58], [0.01, 12.11, 9.2], [2.02, 2.02, 9.2], [2.02, 12.11, 10.8], [0.0, 2.02, 11.63], [2.02, 0.0, 13.73], [0.0, 2.02, 14.56], [0.0, 0.0, 16.15], [2.02, 2.02, 16.15], [2.02, 0.0, 17.74], [0.0, 2.02, 18.56], [2.02, 0.0, 20.67], [0.0, 1.99, 21.59], [8.07, 0.08, 23.14], [2.07, 2.08, 23.26], [2.09, 12.01, 25.22], [0.23, 1.87, 25.89], [2.02, 4.04, 6.69], [0.0, 6.05, 7.58], [0.01, 4.03, 9.2], [2.02, 6.05, 9.2], [2.02, 4.04, 10.8], [0.0, 6.06, 11.63], [2.02, 4.04, 13.73], [0.0, 6.06, 14.56], [0.0, 4.04, 16.15], [2.02, 6.06, 16.15], [2.02, 4.04, 17.74], [0.0, 6.06, 18.56], [2.02, 4.04, 20.67], [0.01, 6.01, 21.39], [0.01, 4.02, 23.27], [2.07, 5.98, 23.09], [1.94, 4.1, 24.77], [0.05, 6.38, 25.55], [2.02, 8.08, 6.69], [0.0, 10.09, 7.58], [0.01, 8.07, 9.2], [2.02, 10.09, 9.2], [2.02, 8.08, 10.8], [0.0, 10.1, 11.63], [2.02, 8.08, 13.73], [0.0, 10.1, 14.56], [0.0, 8.08, 16.15], [2.02, 10.1, 16.15], [2.02, 8.08, 17.74], [0.0, 10.1, 18.56], [2.02, 8.08, 20.67], [0.0, 10.15, 21.53], [0.01, 7.93, 22.89], [2.06, 10.1, 23.0], [2.02, 8.07, 24.43], [8.01, 9.86, 25.07], [6.06, 0.0, 6.69], [4.04, 2.01, 7.58], [4.04, 12.11, 9.2], [6.06, 2.02, 9.2], [6.06, 12.11, 10.8], [4.04, 2.02, 11.63], [6.06, 0.0, 13.73], [4.04, 2.02, 14.56], [4.04, 0.0, 16.15], [6.06, 2.02, 16.15], [6.06, 0.0, 17.74], [4.04, 2.02, 18.56], [6.06, 0.0, 20.67], [4.05, 1.99, 21.62], [4.06, 0.07, 23.25], [6.1, 2.09, 23.22], [6.08, 12.04, 24.9], [4.45, 2.1, 25.96], [6.06, 4.04, 6.69], [4.04, 6.05, 7.58], [4.04, 4.03, 9.2], [6.06, 6.05, 9.2], [6.06, 4.04, 10.8], [4.04, 6.06, 11.63], [6.06, 4.04, 13.73], [4.04, 6.06, 14.56], [4.04, 4.04, 16.15], [6.06, 6.06, 16.15], [6.06, 4.04, 17.74], [4.04, 6.06, 18.56], [6.06, 4.04, 20.67], [4.04, 6.02, 21.41], [4.05, 4.03, 23.27], [6.1, 6.0, 23.04], [6.01, 4.21, 24.83], [4.16, 6.35, 25.52], [6.06, 8.08, 6.69], [4.04, 10.09, 7.58], [4.04, 8.07, 9.2], [6.06, 10.09, 9.2], [6.06, 8.08, 10.8], [4.04, 10.1, 11.63], [6.06, 8.08, 13.73], [4.04, 10.1, 14.56], [4.04, 8.08, 16.15], [6.06, 10.1, 16.15], [6.06, 8.08, 17.74], [4.04, 10.1, 18.56], [6.06, 8.08, 20.67], [4.01, 10.15, 21.45], [4.02, 8.02, 22.92], [5.94, 10.14, 22.99], [6.02, 8.08, 24.34], [3.95, 9.82, 25.46], [5.01, 8.72, 49.31], [1.37, 8.72, 49.31], [7.23, 7.06, 48.7], [3.19, 10.04, 48.71], [1.22, 6.98, 48.37], [5.16, 6.98, 48.37], [7.23, 9.38, 48.52], [3.19, 0.43, 48.32], [5.53, 11.06, 47.67], [0.85, 11.06, 47.67], [5.59, 8.05, 46.75], [0.79, 8.05, 46.74], [3.19, 9.63, 46.43], [7.23, 0.27, 46.17], [1.17, 9.89, 45.97], [5.21, 9.89, 45.98], [3.18, 7.27, 45.83], [7.23, 10.08, 45.49], [4.82, 11.74, 45.07], [1.57, 11.74, 45.07], [4.82, 8.68, 44.25], [1.56, 8.73, 44.23], [7.23, 7.05, 43.87], [3.2, 10.37, 43.56], [1.16, 6.85, 43.39], [5.2, 6.85, 43.38], [7.19, 9.39, 43.2], [3.16, 0.59, 42.9], [5.57, 11.08, 42.51], [0.75, 11.03, 42.53], [5.58, 8.05, 41.73], [0.75, 8.0, 41.71], [3.16, 9.68, 41.35], [7.19, 0.3, 41.04], [1.16, 9.88, 40.86], [5.19, 9.88, 40.86], [3.2, 7.34, 40.68], [7.23, 10.07, 40.37], [4.82, 11.71, 39.99], [1.57, 11.76, 40.01], [4.82, 8.68, 39.2], [1.56, 8.73, 39.18], [7.23, 7.05, 38.83], [3.2, 10.37, 38.52], [1.16, 6.85, 38.34], [5.2, 6.85, 38.34], [7.19, 9.39, 38.16], [3.16, 0.59, 37.85], [5.57, 11.08, 37.46], [0.75, 11.03, 37.49], [5.58, 8.05, 36.69], [0.75, 8.0, 36.66], [3.16, 9.68, 36.3], [7.19, 0.3, 35.99], [1.16, 9.88, 35.81], [5.19, 9.88, 35.81], [3.2, 7.34, 35.63], [7.23, 10.07, 35.32], [4.82, 11.71, 34.95], [1.57, 11.76, 34.96], [4.82, 8.68, 34.16], [1.56, 8.73, 34.14], [7.23, 7.05, 33.78], [3.2, 10.37, 33.47], [1.16, 6.85, 33.29], [5.2, 6.85, 33.29], [7.19, 9.39, 33.11], [3.16, 0.59, 32.8], [5.56, 11.04, 32.33], [0.74, 11.07, 32.38], [5.58, 8.02, 31.59], [0.76, 8.03, 31.58], [3.18, 9.63, 31.09], [7.19, 0.32, 30.86], [1.15, 9.9, 30.67], [5.2, 9.84, 30.63], [3.09, 7.27, 30.4], [7.22, 10.08, 30.19], [4.86, 11.69, 29.71], [1.53, 11.75, 29.77], [4.95, 8.66, 28.85], [1.41, 8.79, 28.98], [7.15, 6.82, 28.27], [3.21, 10.25, 28.31], [0.91, 6.23, 27.75], [5.13, 6.5, 27.81], [7.3, 9.53, 27.95], [3.1, 0.37, 27.58], [5.83, 11.3, 27.01], [1.03, 11.12, 27.14], [5.01, 2.66, 49.31], [1.37, 2.66, 49.31], [7.23, 1.0, 48.7], [3.19, 3.98, 48.71], [1.22, 0.92, 48.37], [5.16, 0.92, 48.37], [7.23, 3.32, 48.52], [3.19, 6.49, 48.32], [5.53, 5.0, 47.67], [0.85, 5.0, 47.67], [5.59, 1.99, 46.75], [0.79, 1.99, 46.74], [3.19, 3.57, 46.43], [7.23, 6.33, 46.17], [1.17, 3.83, 45.97], [5.21, 3.83, 45.98], [3.18, 1.21, 45.83], [7.23, 4.02, 45.49], [4.82, 5.68, 45.07], [1.57, 5.68, 45.07], [4.82, 2.62, 44.25], [1.56, 2.67, 44.23], [7.23, 0.99, 43.87], [3.2, 4.31, 43.56], [1.16, 0.79, 43.39], [5.2, 0.79, 43.38], [7.19, 3.33, 43.2], [3.16, 6.65, 42.9], [5.57, 5.02, 42.51], [0.75, 4.97, 42.53], [5.58, 1.99, 41.73], [0.75, 1.94, 41.71], [3.16, 3.62, 41.35], [7.19, 6.36, 41.04], [1.16, 3.82, 40.86], [5.19, 3.82, 40.86], [3.2, 1.28, 40.68], [7.23, 4.02, 40.37], [4.82, 5.65, 39.99], [1.57, 5.7, 40.01], [4.82, 2.62, 39.2], [1.56, 2.67, 39.18], [7.23, 0.99, 38.83], [3.2, 4.31, 38.52], [1.16, 0.79, 38.34], [5.2, 0.79, 38.34], [7.19, 3.33, 38.16], [3.16, 6.65, 37.85], [5.57, 5.02, 37.46], [0.75, 4.97, 37.49], [5.58, 1.99, 36.69], [0.75, 1.94, 36.66], [3.16, 3.62, 36.3], [7.19, 6.36, 35.99], [1.16, 3.82, 35.81], [5.19, 3.82, 35.81], [3.2, 1.28, 35.63], [7.23, 4.02, 35.32], [4.82, 5.65, 34.95], [1.57, 5.7, 34.96], [4.82, 2.62, 34.16], [1.56, 2.67, 34.14], [7.23, 0.99, 33.78], [3.2, 4.31, 33.47], [1.16, 0.79, 33.29], [5.2, 0.79, 33.29], [7.19, 3.33, 33.11], [3.16, 6.65, 32.8], [5.59, 5.01, 32.38], [0.74, 5.03, 32.38], [5.56, 1.95, 31.63], [0.76, 1.95, 31.63], [3.18, 3.6, 31.16], [7.19, 6.43, 30.75], [1.16, 3.81, 30.75], [5.19, 3.81, 30.76], [3.18, 1.21, 30.52], [7.21, 4.01, 30.39], [4.93, 5.63, 29.8], [1.37, 5.58, 29.74], [4.8, 2.57, 29.1], [1.56, 2.61, 29.09], [7.14, 1.08, 28.62], [3.32, 4.17, 28.34], [1.08, 0.75, 28.07], [5.16, 0.81, 28.0], [7.37, 3.42, 28.2], [3.08, 6.51, 28.07], [5.63, 4.67, 27.12], [1.33, 4.45, 26.97]], "relaxed_positions_A": [[2.02, 0.0, 6.69], [0.0, 2.01, 7.58], [0.01, 12.11, 9.2], [2.02, 2.02, 9.2], [2.02, 12.11, 10.8], [0.0, 2.02, 11.63], [2.02, 0.0, 13.73], [0.0, 2.02, 14.56], [0.0, 0.0, 16.15], [2.02, 2.02, 16.15], [2.02, 0.0, 17.74], [0.0, 2.02, 18.56], [2.02, 0.0, 20.67], [0.01, 1.99, 21.6], [8.08, 0.07, 23.15], [2.06, 2.09, 23.24], [2.06, 11.98, 25.18], [0.22, 1.89, 25.86], [2.02, 4.04, 6.69], [0.0, 6.05, 7.58], [0.01, 4.03, 9.2], [2.02, 6.05, 9.2], [2.02, 4.04, 10.8], [0.0, 6.06, 11.63], [2.02, 4.04, 13.73], [0.0, 6.06, 14.56], [0.0, 4.04, 16.15], [2.02, 6.06, 16.15], [2.02, 4.04, 17.74], [0.0, 6.06, 18.56], [2.02, 4.04, 20.67], [0.02, 6.01, 21.39], [0.01, 4.04, 23.27], [2.07, 5.96, 23.08], [1.94, 4.11, 24.78], [0.08, 6.43, 25.55], [2.02, 8.08, 6.69], [0.0, 10.09, 7.58], [0.01, 8.07, 9.2], [2.02, 10.09, 9.2], [2.02, 8.08, 10.8], [0.0, 10.1, 11.63], [2.02, 8.08, 13.73], [0.0, 10.1, 14.56], [0.0, 8.08, 16.15], [2.02, 10.1, 16.15], [2.02, 8.08, 17.74], [0.0, 10.1, 18.56], [2.02, 8.08, 20.67], [-0.0, 10.16, 21.53], [0.01, 7.95, 22.85], [2.05, 10.14, 23.01], [2.02, 8.07, 24.37], [8.0, 9.84, 25.08], [6.06, 0.0, 6.69], [4.04, 2.01, 7.58], [4.04, 12.11, 9.2], [6.06, 2.02, 9.2], [6.06, 12.11, 10.8], [4.04, 2.02, 11.63], [6.06, 0.0, 13.73], [4.04, 2.02, 14.56], [4.04, 0.0, 16.15], [6.06, 2.02, 16.15], [6.06, 0.0, 17.74], [4.04, 2.02, 18.56], [6.06, 0.0, 20.67], [4.05, 2.0, 21.63], [4.04, 0.07, 23.24], [6.11, 2.09, 23.2], [6.05, 12.02, 24.92], [4.37, 2.13, 25.92], [6.06, 4.04, 6.69], [4.04, 6.05, 7.58], [4.04, 4.03, 9.2], [6.06, 6.05, 9.2], [6.06, 4.04, 10.8], [4.04, 6.06, 11.63], [6.06, 4.04, 13.73], [4.04, 6.06, 14.56], [4.04, 4.04, 16.15], [6.06, 6.06, 16.15], [6.06, 4.04, 17.74], [4.04, 6.06, 18.56], [6.06, 4.04, 20.67], [4.04, 6.02, 21.4], [4.04, 4.04, 23.25], [6.11, 5.98, 23.03], [6.01, 4.19, 24.81], [4.19, 6.33, 25.5], [6.06, 8.08, 6.69], [4.04, 10.09, 7.58], [4.04, 8.07, 9.2], [6.06, 10.09, 9.2], [6.06, 8.08, 10.8], [4.04, 10.1, 11.63], [6.06, 8.08, 13.73], [4.04, 10.1, 14.56], [4.04, 8.08, 16.15], [6.06, 10.1, 16.15], [6.06, 8.08, 17.74], [4.04, 10.1, 18.56], [6.06, 8.08, 20.67], [4.01, 10.16, 21.45], [4.01, 8.04, 22.89], [5.93, 10.17, 23.0], [6.03, 8.08, 24.27], [3.93, 9.81, 25.5], [5.02, 8.69, 49.12], [1.38, 8.69, 49.11], [7.24, 7.03, 48.51], [3.2, 10.01, 48.52], [1.23, 6.95, 48.17], [5.17, 6.95, 48.18], [7.24, 9.35, 48.32], [3.2, 0.41, 48.13], [5.54, 11.03, 47.48], [0.86, 11.03, 47.48], [5.61, 8.02, 46.55], [0.8, 8.02, 46.54], [3.2, 9.6, 46.24], [7.24, 0.24, 45.97], [1.18, 9.86, 45.77], [5.22, 9.86, 45.78], [3.2, 7.24, 45.63], [7.24, 10.05, 45.3], [4.83, 11.71, 44.87], [1.58, 11.71, 44.87], [4.83, 8.65, 44.06], [1.57, 8.7, 44.04], [7.25, 7.02, 43.68], [3.21, 10.34, 43.37], [1.17, 6.82, 43.19], [5.21, 6.82, 43.19], [7.21, 9.36, 43.01], [3.17, 0.56, 42.7], [5.59, 11.05, 42.32], [0.76, 11.0, 42.34], [5.59, 8.02, 41.54], [0.76, 7.97, 41.51], [3.17, 9.65, 41.15], [7.21, 0.27, 40.84], [1.17, 9.85, 40.66], [5.21, 9.85, 40.66], [3.21, 7.31, 40.49], [7.25, 10.05, 40.18], [4.83, 11.68, 39.8], [1.58, 11.73, 39.82], [4.83, 8.65, 39.01], [1.57, 8.7, 38.99], [7.25, 7.02, 38.63], [3.21, 10.34, 38.32], [1.17, 6.82, 38.14], [5.21, 6.82, 38.14], [7.21, 9.36, 37.96], [3.17, 0.56, 37.65], [5.59, 11.05, 37.27], [0.76, 11.0, 37.29], [5.59, 8.02, 36.49], [0.76, 7.97, 36.47], [3.17, 9.65, 36.1], [7.21, 0.27, 35.79], [1.17, 9.85, 35.62], [5.21, 9.85, 35.62], [3.21, 7.31, 35.44], [7.25, 10.05, 35.13], [4.83, 11.68, 34.75], [1.58, 11.73, 34.77], [4.83, 8.65, 33.96], [1.57, 8.7, 33.94], [7.25, 7.02, 33.58], [3.21, 10.34, 33.27], [1.17, 6.82, 33.09], [5.21, 6.82, 33.09], [7.21, 9.36, 32.91], [3.17, 0.56, 32.61], [5.59, 11.02, 32.2], [0.75, 11.02, 32.22], [5.62, 8.02, 31.42], [0.72, 8.02, 31.42], [3.17, 9.62, 30.95], [7.21, 0.29, 30.75], [1.13, 9.86, 30.52], [5.21, 9.85, 30.5], [3.15, 7.3, 30.3], [7.21, 10.12, 30.07], [4.82, 11.69, 29.62], [1.52, 11.73, 29.69], [4.92, 8.69, 28.75], [1.4, 8.66, 28.8], [7.16, 6.8, 28.31], [3.15, 10.25, 28.26], [1.03, 6.37, 27.78], [5.15, 6.46, 27.77], [7.25, 9.44, 27.88], [3.09, 0.34, 27.54], [5.91, 11.3, 27.01], [1.0, 11.11, 27.12], [5.02, 2.63, 49.12], [1.38, 2.63, 49.11], [7.24, 0.97, 48.51], [3.2, 3.95, 48.52], [1.23, 0.89, 48.17], [5.17, 0.89, 48.18], [7.24, 3.29, 48.32], [3.2, 6.46, 48.13], [5.54, 4.97, 47.48], [0.86, 4.97, 47.48], [5.61, 1.96, 46.55], [0.8, 1.96, 46.54], [3.2, 3.54, 46.24], [7.24, 6.3, 45.97], [1.18, 3.81, 45.77], [5.22, 3.8, 45.78], [3.2, 1.18, 45.63], [7.24, 3.99, 45.3], [4.83, 5.65, 44.87], [1.58, 5.65, 44.87], [4.83, 2.59, 44.06], [1.57, 2.65, 44.04], [7.25, 0.96, 43.68], [3.21, 4.28, 43.37], [1.17, 0.76, 43.19], [5.21, 0.76, 43.19], [7.21, 3.3, 43.01], [3.17, 6.62, 42.7], [5.59, 4.99, 42.32], [0.76, 4.95, 42.34], [5.59, 1.96, 41.54], [0.76, 1.91, 41.51], [3.17, 3.59, 41.15], [7.21, 6.33, 40.84], [1.17, 3.79, 40.66], [5.21, 3.79, 40.66], [3.21, 1.25, 40.49], [7.25, 3.99, 40.18], [4.83, 5.62, 39.8], [1.58, 5.67, 39.82], [4.83, 2.59, 39.01], [1.57, 2.65, 38.99], [7.25, 0.96, 38.63], [3.21, 4.28, 38.32], [1.17, 0.76, 38.14], [5.21, 0.76, 38.14], [7.21, 3.3, 37.96], [3.17, 6.62, 37.65], [5.59, 4.99, 37.27], [0.76, 4.95, 37.29], [5.59, 1.96, 36.49], [0.76, 1.91, 36.47], [3.17, 3.59, 36.1], [7.21, 6.33, 35.79], [1.17, 3.79, 35.62], [5.21, 3.79, 35.62], [3.21, 1.25, 35.44], [7.25, 3.99, 35.13], [4.83, 5.62, 34.75], [1.58, 5.67, 34.77], [4.83, 2.59, 33.96], [1.57, 2.65, 33.94], [7.25, 0.96, 33.58], [3.21, 4.28, 33.27], [1.17, 0.76, 33.09], [5.21, 0.76, 33.09], [7.21, 3.3, 32.91], [3.17, 6.62, 32.61], [5.61, 4.98, 32.25], [0.74, 4.99, 32.26], [5.62, 1.94, 31.47], [0.74, 1.94, 31.46], [3.19, 3.57, 31.04], [7.21, 6.38, 30.68], [1.18, 3.8, 30.64], [5.2, 3.78, 30.63], [3.16, 1.22, 30.38], [7.23, 4.02, 30.31], [4.91, 5.62, 29.73], [1.46, 5.62, 29.71], [4.68, 2.52, 29.04], [1.61, 2.6, 28.99], [7.14, 1.15, 28.58], [3.31, 4.19, 28.32], [1.07, 0.75, 28.02], [5.14, 0.81, 27.94], [7.45, 3.43, 28.14], [3.12, 6.55, 28.02], [5.66, 4.62, 27.14], [1.3, 4.52, 27.03]], "largest_force_eV_per_A": 0.015}, "run_times": ["structure search with the learned potential PET-MAD and D3 (288 atoms): 544 s on 16 vCPUs (AMD EPYC).", "r²SCAN+rVV10 potentials and edges of a bulk crystal in our DFT code, 2 runs (6 to 20 atoms): 7 to 9 s each on 16 vCPUs (AMD EPYC, Intel Xeon).", "HSE06 band edges of a bulk crystal in our DFT code (6 atoms): 19 s on 16 vCPUs (Intel Xeon).", "HSE06 band edges of a bulk crystal in our DFT code (20 atoms): 101 s on 60 vCPUs (Intel Xeon).", "r²SCAN+rVV10 relaxation of a slab in our DFT code, 3 runs (108 to 288 atoms): 44 to 3,460 s each on 16 vCPUs (AMD EPYC, Intel Xeon).", "r²SCAN+rVV10 single point of a slab in our DFT code (288 atoms): 314 s on 60 vCPUs (Intel Xeon).", "r²SCAN+rVV10 single point of a slab in our DFT code, 2 runs (108 to 180 atoms): 39 to 133 s each on 16 vCPUs (AMD EPYC, Intel Xeon)."]}